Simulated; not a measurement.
{"reaction": "Pt(MeCp)(CH3)3 + Al(CH3)2Cl → Pt(MeCp)(CH3)2Cl + Al(CH3)3", "what": "Exchange of ligands in the gas: CH3 on Pt changes places with Cl on the Al of Al(CH3)2Cl.", "abbreviations": {"MeCp": "methylcyclopentadienyl, C6H7"}, "about": "One reaction of two uncharged molecules in the gas. The first is a precursor for atomic layer or chemical vapour deposition, a fragment of one or the product of its earlier exchanges, and the other a co-reactant, etchant, by-product or radical that it may meet. Such reactions run where doses overlap, and are only analogues of those on a surface. The reaction was listed by rule, so the same pair may react faster in another way, and its molecules may never have been made. Each is taken as a monomer, though some, such as BH3 and many of Al's, dimerise. Formulas show which atoms are joined, and no multiple bonds.", "method": {"program": "PySCF 2.15.1, in Gaussian basis sets with density fitting. Elements beyond Kr have scalar-relativistic core potentials, and lighter ones no relativity.", "search": "The learned potential OrbMol-v2 searched each molecule's shapes, conformers and spins. It sought the path from random guesses with the bonds half made, and by drawing the free molecules together, and followed each saddle down on both sides. Isomers of one complex are taken to interconvert freely.", "structures": "The lowest few forms of each molecule and the lowest path's saddles were relaxed in ωB97X-D3(BJ), in def2-TZVP with def2-SVP on C and H. So were that path's intermediates, and the reactants' complex and the deepest one where the potential binds them by over 34 kJ/mol, in one whole spin. That functional also gave the harmonic vibrations (by finite differences), the dipoles, the Mayer bond orders and the Hirshfeld charges, whose free atoms are spherical, spin-restricted Hartree–Fock ones.", "energies": "Single points on those structures in def2-TZVPD, with no counterpoise correction. ωB97M-V is the main method, and each molecule has the spin that is lowest in it. Open shells are unrestricted, and so is a singlet saddle, pair's complex or molecule with a partly filled d shell, where ωB97X-D3(BJ) finds that lower. Those states were tested for stability only in that functional, from which the others start. The d⁰ molecules of Cr, Ru and Os were tested too, unless a doubt says otherwise, but are taken as open shells only where all four functionals prefer that by 8 kJ/mol or more, since exact exchange favours it. Other singlet molecules are restricted and untested. r²SCAN has no exact exchange, and usually puts barriers too low. Spin–orbit coupling is left out, but for the levels of free O, OH and halogen atoms, which are from separate first-order PBE0 runs in our DFT code.", "thermal_terms": "Ideal gases at 1 bar, of rigid rotors with unscaled harmonic vibrations, each in one conformer. The entropy of modes under about 100 cm⁻¹ is damped by Grimme's formula. All the methods share these terms.", "rates": "Transition-state theory from the free reactants over each saddle, with Eckart's tunnelling. That is in series with their meeting, as hard spheres 5 Å across, and with the products' parting, by detailed balance with such a meeting (or for a single product, with its falling apart at kT/h). They're forward rates, in the limit of high pressure, with any complex in a steady state. An error of 10 kJ/mol changes one eightfold at 300 °C. The shared entropies' error can be tenfold too, and isn't in the spread."}, "known_errors": ["Against measurements on small molecules, ωB97M-V missed three of our five marks. Its reaction enthalpies are off by 7 kJ/mol on average (8%) in 27 cases with no transition metal, which passed, and by 20 (24%) in 14 with one, which missed. Its 16 rates of abstraction are off threefold on average, which passed. Its 12 other rates are off twentyfold, and their changes between like cases by 106%, which missed. The worst are its only two of transition metals: Ti(NMe2)4 with NH3 is ten million times too slow, for no known reason, and Fe(CO)4 with H2, which changes spin, 20,000 times too fast. Its 20 activation energies are off by 7 kJ/mol (42%), which missed. In that order CCSD(T), which lacks that Ti case, is off by 6%, 16%, elevenfold, eightfold and 21%. Four more cases have no calculated rate. Nearly all the rates are of silanes and germanes, and none is of Mo, W, Ru, Rh or Ir, nor of an exchange between centres, a silylation, an addition to an oxo or a transfer of O.", "In 47 random cases with a rate, most of them small, a separate search from other random starts gave one over ten times higher in 1 (2%), by 300,000 times, and over ten times lower in 2.", "DFT refines only the potential's lowest saddle for a stage, unless that fails. "], "molecules": {"Pt(MeCp)(CH3)3": {"spin": "singlet", "reacting_bonds": ["Pt–C 2.05 Å, order 0.95"], "charges_e": ["Pt +0.49"], "dipole_D": 1.75, "symmetry_number": 1}, "Al(CH3)2Cl": {"spin": "singlet", "reacting_bonds": ["Al–Cl 2.11 Å, order 1.14"], "charges_e": ["Al +0.58"], "dipole_D": 2.18, "symmetry_number": 2}, "Pt(MeCp)(CH3)2Cl": {"spin": "singlet", "reacting_bonds": ["Pt–Cl 2.32 Å, order 0.79"], "charges_e": ["Pt +0.49"], "dipole_D": 5.04, "symmetry_number": 1}, "Al(CH3)3": {"spin": "singlet", "reacting_bonds": ["Al–C 1.96 Å, order 1.05"], "dipole_D": 0.01, "symmetry_number": 6}}, "reaction_enthalpy_at_298_K_kJ_mol": {"ωB97M-V": 99.2, "PW6B95-D3(BJ)": 96.5, "PBE0-D3(BJ)": 96.6, "r²SCAN-D4": 97.8, "range": "2.7 kJ/mol, 3% of their mean size", "signs": "agree"}, "of_which_zero_point_kJ_mol": -4.1, "reaction_entropy_at_298_K_J_mol_K": -3.2, "ωB97M-V_reaction_free_energy_at_1_bar_kJ_mol": {"100 °C": 100.4, "200 °C": 100.5, "300 °C": 100.6, "400 °C": 100.6}, "paths": [{"whole_spin": "singlet", "tries": 176, "path": "The lowest found. A lower one may exist.", "stages": [{"imaginary_mode_cm-1": "97i", "enthalpy_over_the_free_reactants_at_298_K_kJ_mol": {"ωB97M-V": 55.5, "PW6B95-D3(BJ)": 43.7, "PBE0-D3(BJ)": 47.0, "r²SCAN-D4": 41.2, "range": "14.3 kJ/mol, 31% of their mean size", "signs": "agree"}, "of_which_zero_point_kJ_mol": 6.1, "entropy_at_298_K_J_mol_K": -213.9, "parting": ["Pt–C 2.10 Å, order 0.73", "Al–Cl 2.17 Å, order 0.92"], "forming": ["Pt–Cl 2.86 Å, order 0.21", "Al–C 2.34 Å, order 0.35"], "charge_on_the_first_reactants_atoms_e": 0.15, "structure_Å": "Pt 0.00 0.00 0.00; C -0.22 -1.22 -1.60; H 0.04 -2.24 -1.30; H -1.25 -1.18 -1.96; H 0.45 -0.89 -2.41; C 2.06 -0.40 -0.15; H 2.46 -1.21 0.51; H 2.73 0.48 -0.11; H 2.25 -0.82 -1.15; C 0.35 1.51 -1.32; H 0.42 2.44 -0.73; H -0.49 1.57 -2.02; H 1.28 1.37 -1.89; C -2.45 2.54 1.32; H -3.46 2.74 0.92; H -1.73 3.05 0.66; H -2.37 3.00 2.32; C -2.17 1.07 1.39; C -1.72 0.35 2.48; H -1.49 0.77 3.46; C -1.47 -1.01 2.08; H -1.12 -1.81 2.73; C -1.87 -1.15 0.75; H -1.95 -2.09 0.20; C -2.19 0.17 0.24; H -2.74 0.37 -0.68; Al 2.36 0.23 2.08; C 4.22 0.81 2.10; H 4.42 1.64 1.40; H 4.91 -0.02 1.85; H 4.50 1.16 3.11; C 1.78 -1.27 3.19; H 2.64 -1.69 3.75; H 1.33 -2.09 2.60; H 1.02 -0.95 3.92; Cl 0.98 1.89 1.91"}, {"saddle_between": "an intermediate with both the old and the new bonds and the products' complex, by descents in DFT", "imaginary_mode_cm-1": "87i", "enthalpy_over_the_free_reactants_at_298_K_kJ_mol": {"ωB97M-V": 80.6, "PW6B95-D3(BJ)": 69.7, "PBE0-D3(BJ)": 71.2, "r²SCAN-D4": 62.4, "range": "18.2 kJ/mol, 26% of their mean size", "signs": "agree"}, "of_which_zero_point_kJ_mol": 1.2, "entropy_at_298_K_J_mol_K": -199.5, "parting": ["Pt–C 3.75 Å, order 0.00", "Al–Cl 2.35 Å, order 0.56"], "forming": ["Pt–Cl 2.42 Å, order 0.46", "Al–C 1.98 Å, order 1.05"], "charge_on_the_first_reactants_atoms_e": 0.26, "structure_Å": "Pt 0.00 0.00 0.00; C 0.57 -1.45 -1.28; H 1.39 -1.07 -1.91; H 0.88 -2.35 -0.73; H -0.31 -1.67 -1.90; C 1.76 -0.22 0.95; H 1.75 -1.11 1.60; H 1.91 0.69 1.54; H 2.56 -0.31 0.20; C -1.64 3.37 -0.12; H -1.06 3.01 0.76; H -2.71 3.26 0.13; H -1.44 4.45 -0.20; C -4.27 0.38 0.51; H -4.96 0.64 1.33; H -4.11 1.29 -0.09; H -4.74 -0.38 -0.12; C -2.96 -0.11 1.05; C -2.30 -1.26 0.74; H -2.64 -2.03 0.04; C -0.96 -1.23 1.36; H -0.42 -2.16 1.62; C -0.98 -0.06 2.26; H -0.20 0.21 2.97; C -2.12 0.65 1.99; H -2.38 1.63 2.41; Al -1.14 2.46 -1.81; C -0.95 3.60 -3.40; H -0.54 3.05 -4.26; H -1.93 4.01 -3.72; H -0.29 4.46 -3.22; C -1.97 0.70 -2.22; H -2.05 -0.12 -1.49; H -3.02 0.92 -2.51; H -1.47 0.28 -3.12; Cl 1.04 1.71 -1.36"}], "lowest_complexes_found": [{"what": "the reactants' complex", "enthalpy_over_the_free_reactants_at_298_K_kJ_mol": {"ωB97M-V": -25.6, "PW6B95-D3(BJ)": -33.6, "PBE0-D3(BJ)": -24.6, "r²SCAN-D4": -18.5, "range": "15.1 kJ/mol, 59% of their mean size", "signs": "agree"}, "entropy_at_298_K_J_mol_K": -220.5, "parting": ["Pt–C 2.08 Å, order 0.94", "Al–Cl 2.18 Å, order 0.97"], "forming": ["Pt–Cl 4.04 Å, order 0.00", "Al–C 2.89 Å, order 0.10"], "other_bonds_between_the_two": ["Pt–Al 2.89 Å, order 0.17"], "charge_on_the_first_reactants_atoms_e": 0.3}, {"what": "an intermediate with both the old and the new bonds", "enthalpy_over_the_free_reactants_at_298_K_kJ_mol": {"ωB97M-V": 41.5, "PW6B95-D3(BJ)": 35.7, "PBE0-D3(BJ)": 30.2, "r²SCAN-D4": 24.7, "range": "16.8 kJ/mol, 51% of their mean size", "signs": "agree"}, "entropy_at_298_K_J_mol_K": -208.6, "parting": ["Pt–C 2.32 Å, order 0.33", "Al–Cl 2.21 Å, order 0.87"], "forming": ["Pt–Cl 2.62 Å, order 0.23", "Al–C 2.09 Å, order 0.73"], "other_bonds_between_the_two": ["Pt–Al 2.47 Å, order 0.19", "Pt–C 2.49 Å, order 0.21"], "charge_on_the_first_reactants_atoms_e": 0.1}]}], "rates": {"°C": [100, 200, 300, 400], "log10_rate_constant_cm3_per_molecule_and_s": {"ωB97M-V": [-28.1, -25.5, -23.7, -22.5], "PW6B95-D3(BJ)": [-26.6, -24.3, -22.7, -21.6], "PBE0-D3(BJ)": [-26.8, -24.5, -22.9, -21.8], "r²SCAN-D4": [-25.6, -23.5, -22.1, -21.1], "range": [2.5, 2.0, 1.6, 1.4]}, "ωB97M-V_log10_chance_per_collision": [-18.5, -16.0, -14.2, -13.0], "ωB97M-V_limited_at_300_°C_by": "a saddle", "ωB97M-V_tunnelling_factor_at_the_highest_saddle": [1.0, 1.0, 1.0, 1.0]}, "run_times": ["search over shapes, conformers and spins, with the learned potential OrbMol-v2 (26 atoms): 144 s on 16 vCPUs (AMD EPYC).", "ωB97X-D3(BJ) relaxations and vibrations, and single points in four functionals, in PySCF, 2 runs (23 to 26 atoms): 2,424 to 3,207 s each on 8 vCPUs (AMD EPYC, Intel Xeon).", "search over shapes, conformers and spins, with the learned potential OrbMol-v2, 3 runs (10 to 23 atoms): 26 to 186 s each on 4 vCPUs (AMD EPYC).", "ωB97X-D3(BJ) relaxations and vibrations, and single points in four functionals, in PySCF, 2 runs (10 to 13 atoms): 141 to 320 s each on 4 vCPUs (AMD EPYC).", "search for a reaction's path, with the learned potential OrbMol-v2, 2 runs (36 atoms): 2,174 to 2,222 s each on 16 vCPUs (AMD EPYC).", "ωB97X-D3(BJ) saddle search and vibrations, and single points in four functionals, in PySCF, 2 runs (36 atoms): 8,067 to 13,930 s each on 16 vCPUs (AMD EPYC).", "ωB97X-D3(BJ) relaxation of a complex, its vibrations, and single points in four functionals, in PySCF, 2 runs (36 atoms): 7,621 to 7,902 s each on 16 vCPUs (AMD EPYC)."]}